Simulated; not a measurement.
{"series": "Wet etching by OH⁻, with 3 further water molecules: SiF₂ in a ring of NH and SiH₂", "what_changes": "the ring's size", "about": "These values are gathered from the members' own records, and the series may have further members that aren't given here. A pair of members is compared in the methods that have both. The methods disagree on it if two put it in opposite orders, each by more than any stated margin, and it's otherwise too close to tell if one is within that margin. Signs are counted likewise. A percentage is null where the mean size is within the margin. Agreement between methods doesn't show that they're right.", "quantities": [{"quantity": "the free-energy barrier at 25 °C, in kJ/mol, as the largest rise from the separate reactants, their complex or an intermediate", "methods_and_checks": ["Each cluster is a free molecule, whose name gives the bond that breaks after a dash, or as atoms 1 and 2 of its SMILES, and one step's rate isn't a film's etch rate. The functionals' values are def2-TZVPD single points by PySCF 2.15.1, in SMD water unless another continuum is named, on B3LYP-D4's structures, which a learned potential proposed, and with B3LYP-D4's vibrations. Any CCSD(T) is Psi4 1.11's DLPNO, with MP2's correction to the basis limit and ωB97M-V's solvation. The separate reactants are the cluster alone, and the etchant with its waters, each at 1 mol/L but for water, which is pure. Every method's barrier is along the path whose top is the lowest found by ωB97M-V, though it may start from a minimum beside that path, and every method's highest free energy is on that same path, which needn't be the lowest by the other methods. These calculations missed their check against measurements. ωB97M-V's barriers are 13 kJ/mol (17%) off on average for molecules in water, and order 49 of 53 clearly different pairs rightly, but its differences are about as far off as the measured ones are large. Against films' etch rates it's 27 kJ/mol (30%) off for Si, Ge and their compounds, and 44 (54%) too low for metals' oxides. It orders only 24 of 35 clear pairs of films rightly, and wrongly makes nitride faster than silica in dilute HF, and Ge slower than Si in H₂O₂.", "Water's own path also runs in such a bath, so a barrier above water's doesn't mean that this etchant slows the step."], "members": [{"member": "SiF₂–NH in the ring SiF₂NH(SiH₂NH)", "note": "Associative.", "ωB97M-V": 36.7, "PBE0-D3(BJ)": 38.7, "r²SCAN-D4": 33.3, "LC-ωPBE-D3(BJ)": 42.8, "CCSD(T)": 39.3, "ωB97M-V in C-PCM": 37.9}, {"member": "SiF₂–NH in the ring SiF₂NH(SiH₂NH)₂", "note": "Associative.", "ωB97M-V": 53.5, "PBE0-D3(BJ)": 59.0, "r²SCAN-D4": 49.4, "LC-ωPBE-D3(BJ)": 62.1, "ωB97M-V in C-PCM": 50.6}, {"member": "SiF₂–NH in the ring SiF₂NH(SiH₂NH)₃", "note": "Associative.", "ωB97M-V": 60.3, "PBE0-D3(BJ)": 54.6, "r²SCAN-D4": 52.9, "LC-ωPBE-D3(BJ)": 58.4, "ωB97M-V in C-PCM": 60.3}], "agreement": {"margin": 4.0, "all methods": {"on_each_member's_sign": {"agree": 3, "disagree": 0}, "on_each_pair's_order": {"agree": 2, "disagree": 1}}, "PBE0-D3(BJ) against ωB97M-V": {"on_each_member's_sign": {"agree": 3, "disagree": 0}, "on_each_pair's_order": {"agree": 2, "disagree": 1}, "mean_difference": 0.6, "mean_absolute_difference_as_percent_of_the_mean_size": 8.8, "mean_absolute_difference_in_changes_between_members_as_percent_of_their_mean_size": 47.5}, "r²SCAN-D4 against ωB97M-V": {"on_each_member's_sign": {"agree": 3, "disagree": 0}, "on_each_pair's_order": {"agree": 2, "disagree": 0, "too_close_to_tell": 1}, "mean_difference": -4.97, "mean_absolute_difference_as_percent_of_the_mean_size": 9.9, "mean_absolute_difference_in_changes_between_members_as_percent_of_their_mean_size": 16.9}, "LC-ωPBE-D3(BJ) against ωB97M-V": {"on_each_member's_sign": {"agree": 3, "disagree": 0}, "on_each_pair's_order": {"agree": 2, "disagree": 0, "too_close_to_tell": 1}, "mean_difference": 4.27, "mean_absolute_difference_as_percent_of_the_mean_size": 11.0, "mean_absolute_difference_in_changes_between_members_as_percent_of_their_mean_size": 44.5}, "ωB97M-V in C-PCM against ωB97M-V": {"on_each_member's_sign": {"agree": 3, "disagree": 0}, "on_each_pair's_order": {"agree": 3, "disagree": 0}, "mean_difference": -0.567, "mean_absolute_difference_as_percent_of_the_mean_size": 2.7, "mean_absolute_difference_in_changes_between_members_as_percent_of_their_mean_size": 17.4}}}, {"quantity": "the path's highest free energy above the separate reactants at 25 °C, in kJ/mol", "methods_and_checks": ["Each cluster is a free molecule, whose name gives the bond that breaks after a dash, or as atoms 1 and 2 of its SMILES, and one step's rate isn't a film's etch rate. The functionals' values are def2-TZVPD single points by PySCF 2.15.1, in SMD water unless another continuum is named, on B3LYP-D4's structures, which a learned potential proposed, and with B3LYP-D4's vibrations. Any CCSD(T) is Psi4 1.11's DLPNO, with MP2's correction to the basis limit and ωB97M-V's solvation. The separate reactants are the cluster alone, and the etchant with its waters, each at 1 mol/L but for water, which is pure. Every method's barrier is along the path whose top is the lowest found by ωB97M-V, though it may start from a minimum beside that path, and every method's highest free energy is on that same path, which needn't be the lowest by the other methods. These calculations missed their check against measurements. ωB97M-V's barriers are 13 kJ/mol (17%) off on average for molecules in water, and order 49 of 53 clearly different pairs rightly, but its differences are about as far off as the measured ones are large. Against films' etch rates it's 27 kJ/mol (30%) off for Si, Ge and their compounds, and 44 (54%) too low for metals' oxides. It orders only 24 of 35 clear pairs of films rightly, and wrongly makes nitride faster than silica in dilute HF, and Ge slower than Si in H₂O₂.", "Water's own path also runs in such a bath, so a barrier above water's doesn't mean that this etchant slows the step."], "members": [{"member": "SiF₂–NH in the ring SiF₂NH(SiH₂NH)", "ωB97M-V": 36.7, "PBE0-D3(BJ)": 38.7, "r²SCAN-D4": 33.3, "LC-ωPBE-D3(BJ)": 42.8, "CCSD(T)": 39.3, "ωB97M-V in C-PCM": 37.9}, {"member": "SiF₂–NH in the ring SiF₂NH(SiH₂NH)₂", "ωB97M-V": 53.5, "PBE0-D3(BJ)": 59.0, "r²SCAN-D4": 49.4, "LC-ωPBE-D3(BJ)": 62.1, "ωB97M-V in C-PCM": 50.6}, {"member": "SiF₂–NH in the ring SiF₂NH(SiH₂NH)₃", "ωB97M-V": 42.3, "PBE0-D3(BJ)": 47.2, "r²SCAN-D4": 37.5, "LC-ωPBE-D3(BJ)": 50.4, "ωB97M-V in C-PCM": 43.5}], "agreement": {"margin": 4.0, "all methods": {"on_each_member's_sign": {"agree": 3, "disagree": 0}, "on_each_pair's_order": {"agree": 3, "disagree": 0}}, "PBE0-D3(BJ) against ωB97M-V": {"on_each_member's_sign": {"agree": 3, "disagree": 0}, "on_each_pair's_order": {"agree": 3, "disagree": 0}, "mean_difference": 4.13, "mean_absolute_difference_as_percent_of_the_mean_size": 9.4, "mean_absolute_difference_in_changes_between_members_as_percent_of_their_mean_size": 20.8}, "r²SCAN-D4 against ωB97M-V": {"on_each_member's_sign": {"agree": 3, "disagree": 0}, "on_each_pair's_order": {"agree": 3, "disagree": 0}, "mean_difference": -4.1, "mean_absolute_difference_as_percent_of_the_mean_size": 9.3, "mean_absolute_difference_in_changes_between_members_as_percent_of_their_mean_size": 8.3}, "LC-ωPBE-D3(BJ) against ωB97M-V": {"on_each_member's_sign": {"agree": 3, "disagree": 0}, "on_each_pair's_order": {"agree": 3, "disagree": 0}, "mean_difference": 7.6, "mean_absolute_difference_as_percent_of_the_mean_size": 17.2, "mean_absolute_difference_in_changes_between_members_as_percent_of_their_mean_size": 14.9}, "ωB97M-V in C-PCM against ωB97M-V": {"on_each_member's_sign": {"agree": 3, "disagree": 0}, "on_each_pair's_order": {"agree": 3, "disagree": 0}, "mean_difference": -0.167, "mean_absolute_difference_as_percent_of_the_mean_size": 4.0, "mean_absolute_difference_in_changes_between_members_as_percent_of_their_mean_size": 24.4}}}]}